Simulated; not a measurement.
{"series": "Reactions of TaH(CH3)2Cl2 in the gas: exchange at Ta–CH3", "what_changes": "the other molecule", "about": "These values are gathered from the members' own records, and the series may have further members that aren't given here. A pair of members is compared in the methods that have both. The methods disagree on it if two put it in opposite orders, each by more than any stated margin, and it's otherwise too close to tell if one is within that margin. Signs are counted likewise. A percentage is null where the mean size is within the margin. Agreement between methods doesn't show that they're right.", "quantities": [{"quantity": "the reaction's enthalpy at 298 K, in kJ/mol", "methods_and_checks": ["Single points in def2-TZVPD in PySCF, on ωB97X-D3(BJ) structures (or in a few cases ωB97X-V's) that the learned potential OrbMol-v2 proposed, with harmonic thermal terms. Each is one reaction of free molecules in the gas, which was listed by rule, and the pair may react faster in another way. Against measurements on small molecules, ωB97M-V missed three of our five marks. Its reaction enthalpies are off by 7 kJ/mol on average (8%) in 27 cases with no transition metal, which passed, and by 20 (24%) in 14 with one, which missed. Its 16 rates of abstraction are off threefold on average, which passed. Its 12 other rates are off twentyfold, and their changes between like cases by 106%, which missed. The worst are its only two of transition metals: Ti(NMe2)4 with NH3 is ten million times too slow, for no known reason, and Fe(CO)4 with H2, which changes spin, 20,000 times too fast. Its 20 activation energies are off by 7 kJ/mol (42%), which missed. In that order CCSD(T), which lacks that Ti case, is off by 6%, 16%, elevenfold, eightfold and 21%. Four more cases have no calculated rate. Nearly all the rates are of silanes and germanes, and none is of Mo, W, Ru, Rh or Ir, nor of an exchange between centres, a silylation, an addition to an oxo or a transfer of O."], "members": [{"member": "TaH(CH3)2Cl2 + AlH3 → TaH2(CH3)Cl2 + AlH2(CH3)", "note": "Its own record has doubts.", "ωB97M-V": 3.7, "PW6B95-D3(BJ)": 4.3, "PBE0-D3(BJ)": 4.6, "r²SCAN-D4": 4.8}, {"member": "TaH(CH3)2Cl2 + BH3 → TaH2(CH3)Cl2 + BH2CH3", "note": "Its own record has doubts.", "ωB97M-V": -8.0, "PW6B95-D3(BJ)": -8.5, "PBE0-D3(BJ)": -9.5, "r²SCAN-D4": -7.8}, {"member": "TaH(CH3)2Cl2 + H2 → TaH2(CH3)Cl2 + CH4", "ωB97M-V": -9.3, "PW6B95-D3(BJ)": -10.0, "PBE0-D3(BJ)": -8.7, "r²SCAN-D4": -4.6}, {"member": "TaH(CH3)2Cl2 + SiH4 → TaH2(CH3)Cl2 + SiH3CH3", "ωB97M-V": 7.4, "PW6B95-D3(BJ)": 8.6, "PBE0-D3(BJ)": 8.1, "r²SCAN-D4": 10.2}], "agreement": {"margin": 4.0, "all methods": {"on_each_member's_sign": {"agree": 3, "disagree": 0, "too_close_to_tell": 1}, "on_each_pair's_order": {"agree": 4, "disagree": 0, "too_close_to_tell": 2}}, "PW6B95-D3(BJ) against ωB97M-V": {"on_each_member's_sign": {"agree": 3, "disagree": 0, "too_close_to_tell": 1}, "on_each_pair's_order": {"agree": 4, "disagree": 0, "too_close_to_tell": 2}, "mean_difference": 0.15, "mean_absolute_difference_as_percent_of_the_mean_size": 10.6, "mean_absolute_difference_in_changes_between_members_as_percent_of_their_mean_size": 11.0}, "PBE0-D3(BJ) against ωB97M-V": {"on_each_member's_sign": {"agree": 3, "disagree": 0, "too_close_to_tell": 1}, "on_each_pair's_order": {"agree": 4, "disagree": 0, "too_close_to_tell": 2}, "mean_difference": 0.175, "mean_absolute_difference_as_percent_of_the_mean_size": 13.0, "mean_absolute_difference_in_changes_between_members_as_percent_of_their_mean_size": 11.8}, "r²SCAN-D4 against ωB97M-V": {"on_each_member's_sign": {"agree": 3, "disagree": 0, "too_close_to_tell": 1}, "on_each_pair's_order": {"agree": 4, "disagree": 0, "too_close_to_tell": 2}, "mean_difference": 2.2, "mean_absolute_difference_as_percent_of_the_mean_size": 31.0, "mean_absolute_difference_in_changes_between_members_as_percent_of_their_mean_size": 24.6}}}, {"quantity": "the enthalpy of the fastest path's highest saddle over the free reactants at 298 K, in kJ/mol", "methods_and_checks": ["Single points in def2-TZVPD in PySCF, on ωB97X-D3(BJ) structures (or in a few cases ωB97X-V's) that the learned potential OrbMol-v2 proposed, with harmonic thermal terms. Each is one reaction of free molecules in the gas, which was listed by rule, and the pair may react faster in another way. Against measurements on small molecules, ωB97M-V missed three of our five marks. Its reaction enthalpies are off by 7 kJ/mol on average (8%) in 27 cases with no transition metal, which passed, and by 20 (24%) in 14 with one, which missed. Its 16 rates of abstraction are off threefold on average, which passed. Its 12 other rates are off twentyfold, and their changes between like cases by 106%, which missed. The worst are its only two of transition metals: Ti(NMe2)4 with NH3 is ten million times too slow, for no known reason, and Fe(CO)4 with H2, which changes spin, 20,000 times too fast. Its 20 activation energies are off by 7 kJ/mol (42%), which missed. In that order CCSD(T), which lacks that Ti case, is off by 6%, 16%, elevenfold, eightfold and 21%. Four more cases have no calculated rate. Nearly all the rates are of silanes and germanes, and none is of Mo, W, Ru, Rh or Ir, nor of an exchange between centres, a silylation, an addition to an oxo or a transfer of O."], "members": [{"member": "TaH(CH3)2Cl2 + AlH3 → TaH2(CH3)Cl2 + AlH2(CH3)", "note": "Its own record has doubts.", "ωB97M-V": -40.1, "PW6B95-D3(BJ)": -45.0, "PBE0-D3(BJ)": -43.7, "r²SCAN-D4": -44.0}, {"member": "TaH(CH3)2Cl2 + BH3 → TaH2(CH3)Cl2 + BH2CH3", "note": "Its own record has doubts.", "ωB97M-V": -107.1, "PW6B95-D3(BJ)": -119.7, "PBE0-D3(BJ)": -124.1, "r²SCAN-D4": -114.1}, {"member": "TaH(CH3)2Cl2 + H2 → TaH2(CH3)Cl2 + CH4", "ωB97M-V": 92.2, "PW6B95-D3(BJ)": 89.7, "PBE0-D3(BJ)": 76.8, "r²SCAN-D4": 84.3}, {"member": "TaH(CH3)2Cl2 + SiH4 → TaH2(CH3)Cl2 + SiH3CH3", "ωB97M-V": 90.8, "PW6B95-D3(BJ)": 79.0, "PBE0-D3(BJ)": 75.9, "r²SCAN-D4": 86.9}], "agreement": {"margin": 4.0, "all methods": {"on_each_member's_sign": {"agree": 4, "disagree": 0}, "on_each_pair's_order": {"agree": 5, "disagree": 0, "too_close_to_tell": 1}}, "PW6B95-D3(BJ) against ωB97M-V": {"on_each_member's_sign": {"agree": 4, "disagree": 0}, "on_each_pair's_order": {"agree": 5, "disagree": 0, "too_close_to_tell": 1}, "mean_difference": -7.95, "mean_absolute_difference_as_percent_of_the_mean_size": 9.6, "mean_absolute_difference_in_changes_between_members_as_percent_of_their_mean_size": 5.1}, "PBE0-D3(BJ) against ωB97M-V": {"on_each_member's_sign": {"agree": 4, "disagree": 0}, "on_each_pair's_order": {"agree": 5, "disagree": 0, "too_close_to_tell": 1}, "mean_difference": -12.7, "mean_absolute_difference_as_percent_of_the_mean_size": 15.4, "mean_absolute_difference_in_changes_between_members_as_percent_of_their_mean_size": 5.6}, "r²SCAN-D4 against ωB97M-V": {"on_each_member's_sign": {"agree": 4, "disagree": 0}, "on_each_pair's_order": {"agree": 5, "disagree": 0, "too_close_to_tell": 1}, "mean_difference": -5.67, "mean_absolute_difference_as_percent_of_the_mean_size": 6.9, "mean_absolute_difference_in_changes_between_members_as_percent_of_their_mean_size": 2.1}}}]}